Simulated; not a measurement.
{"property": "segregation of a dopant, solute or vacancy to a planar fault", "host": "Ge", "host_structure": "diamond-cubic", "fault": "intrinsic stacking fault on (1 1 1)", "guest": "Se on a site of Ge, neutral", "series": ["Guests on sites of Ge at the intrinsic stacking fault on (1 1 1) in diamond-cubic Ge"], "definition": "A segregation energy is that of the cell with the guest at a site, less that with it at the reference, 12.7 Å from the fault's middle. A negative one means that the fault binds the guest. The record is for this charge alone, which needn't be the stable one.", "method": "r²SCAN in VASP 6.6.1, with plane waves and PAW, in a fixed periodic cell of 192 sites, in which the faults lie 26 Å apart and the guest 13.9 Å from its images. The learned potential PET-MAD, which knows no charge, relaxed 20 starts, with the guest or its neighbours pushed off each site. r²SCAN relaxed every atom, from each ideal site, and from six pushes of the guest or a neighbour, shaken and without symmetry. It took the PAW files Ge and Se, and our own optimiser moved the atoms. Any Bader charges are critic2's, on VASP's grid, and any moments are within the PAW spheres. The plane waves had a cutoff of 350 eV, with Gaussian smearing of 0.01 eV, and energies are taken to zero width. The k-mesh was 2×2×1, shifted off Γ. Each final structure was run with and without spin, unless it had closed shells and a gap of over 0.4 eV, and the lower state kept. HSE06 and PBEsol repeated the main sites as single points on r²SCAN's structures, at 350 and 350 eV. The structures were scaled by 1.004 for PBEsol, which brings the pure host to that functional's own volume. HSE06 began from r²SCAN's spin, at the one k-point (¼, ¼, ¼) and with a coarser grid for the orbitals, and its energies add r²SCAN's change from those to its own mesh and grid. There is no spin–orbit coupling, and no vibration or temperature. Neighbours are listed out to 3.00 Å, or to 1.22 times the nearest one's distance if that is more. The clean fault's and the perfect crystal's values are from smaller cells, with their own meshes and cutoffs.", "known_errors": "No segregation energy has been checked against a measurement. Wider or longer cells moved ten guests' energies by 0.003 eV (3%) on average, and at most by 0.019. A search with about three times the starts, and harder shakes, changed one of 32 cases drawn at random by over 0.01 eV: an interstitial H, by 0.08. None of those guests had a lone pair. Any checks and tests that are quoted were made in another program, our DFT code, on like cells. On 33 cases in semiconductors, the two programs' segregation energies differed on average by 0.005 eV (2%) in r²SCAN and 0.004 (2%) in HSE06, and at most by 0.04 of 1.5 eV.", "doubts": ["Some of these results are doubtful; see the notes after them."], "segregation_energy_on_the_site_nearest_the_fault's_middle_eV": {"r2SCAN": -0.306, "HSE06": -0.306, "PBEsol": -0.275}, "agreement": "The methods agree on the sign. They span 0.031, or 10% of their mean size.", "sites": [{"height_ang": -0.41, "segregation_energy_eV": {"r2SCAN": -0.306, "HSE06": -0.306, "PBEsol": -0.275}, "r2SCAN": {"without_the_guest": {"stacking": "hexagonal", "neighbours_ang": "3 Ge at 2.462, 1 Ge at 2.476"}, "neighbours_ang": "3 Ge at 2.637, 1 Ge at 2.644", "move_off_the_site_ang": 0.0, "bader_charge_e": -0.5, "gap_on_a_mesh_that_misses_the_band_edges_eV": 0.36}}, {"height_ang": -2.89, "segregation_energy_eV": {"r2SCAN": -0.057, "HSE06": -0.056, "PBEsol": -0.045}, "r2SCAN": {"without_the_guest": {"stacking": "hexagonal", "neighbours_ang": "3 Ge at 2.460, 1 Ge at 2.476"}, "neighbours_ang": "1 Ge at 2.621, 2 Ge at 2.626, 1 Ge at 2.641", "move_off_the_site_ang": 0.01, "bader_charge_e": -0.5, "gap_on_a_mesh_that_misses_the_band_edges_eV": 0.23}}, {"height_ang": -3.71, "segregation_energy_eV": {"r2SCAN": -0.187}, "r2SCAN": {"without_the_guest": {"stacking": "cubic", "neighbours_ang": "4 Ge at 2.460"}, "neighbours_ang": "1 Ge at 2.604, 1 Ge at 2.641, 2 Ge at 2.646", "move_off_the_site_ang": 0.01, "bader_charge_e": -0.5, "gap_on_a_mesh_that_misses_the_band_edges_eV": 0.32}}, {"height_ang": -10.27, "segregation_energy_eV": {"r2SCAN": -0.031}, "r2SCAN": {"without_the_guest": {"stacking": "cubic", "neighbours_ang": "4 Ge at 2.459"}, "neighbours_ang": "2 Ge at 2.624, 2 Ge at 2.631", "move_off_the_site_ang": 0.0, "bader_charge_e": -0.5, "gap_on_a_mesh_that_misses_the_band_edges_eV": 0.27}}, {"height_ang": -12.73, "role": "the reference", "stands_at_eV": 0.0, "r2SCAN": {"without_the_guest": {"stacking": "cubic", "neighbours_ang": "4 Ge at 2.459"}, "neighbours_ang": "3 Ge at 2.625, 1 Ge at 2.632", "move_off_the_site_ang": 0.0, "bader_charge_e": -0.5, "gap_on_a_mesh_that_misses_the_band_edges_eV": 0.24}}], "change_in_the_fault's_energy_for_each_percent_of_those_sites_mJ_per_m2": {"about": "It's an estimate for dilute guests spread at random, with no segregation. One part sums the energies on the 6 atomic planes of Ge nearest the fault, and is uncertain by about 2.1, from the reference alone. The other is from the clean fault's energies in our DFT code under biaxial strains of ±2%, as each per cent changes the lattice by +0.177%, taken as alike along all axes.", "r2SCAN": -10.9, "its_parts": {"from_the_sites": -12.6, "from_the_lattice": 1.7}}, "relaxation_volume_at_the_reference_from_the_cell's_pressure_r2SCAN_ang3": 12.2, "clean_fault_r2SCAN": {"energy_mJ_per_m2": 77.3, "expansion_along_the_normal_ang": 0.038, "volume_for_each_site_ang3": 22.94}, "perfect_crystal_r2SCAN": {"space_group": "Fd-3m (227)", "unstrained_cell_to_which_the_indices_refer": {"a_ang": 5.68, "b_ang": 5.68, "c_ang": 5.68, "alpha": 90.0, "beta": 90.0, "gamma": 90.0}, "bulk_modulus_at_fixed_shape_and_sites_GPa": 73, "unstrained_gap_on_its_own_denser_mesh_eV": 0.37}, "structures_r2SCAN": {"about": "The atoms are those nearest the guest, in Å from it, with z along the fault's normal.", "cell_ang": [[12.049, -6.957, 0.0], [0.0, 13.913, 0.0], [0.0, 0.0, 26.272]], "at_a_height_of_-0.41_ang": ["Se 0.000 0.000 0.000", "Ge 2.153 1.244 0.875", "Ge 0.000 -2.487 0.874", "Ge -0.001 0.000 -2.638", "Ge -2.160 1.248 0.877", "Ge 2.011 3.510 -0.007", "Ge 4.045 -0.010 -0.008", "Ge -2.037 -3.500 -0.006", "Ge 2.030 -3.506 -0.006", "Ge -4.053 -0.010 -0.005", "Ge -0.004 -2.348 -3.305", "Ge -2.036 1.172 -3.304", "Ge 2.030 1.173 -3.308", "Ge -2.024 3.514 -0.006", "Ge 2.027 1.172 3.321", "Ge -0.004 -2.348 3.322", "Ge -2.039 1.175 3.323", "Ge -0.006 0.000 4.097"], "at_the_reference": ["Se 0.000 0.000 0.000", "Ge 2.140 1.235 -0.883", "Ge -2.141 1.236 -0.881", "Ge -0.001 -2.474 -0.882", "Ge -0.001 -0.001 2.632", "Ge 2.011 3.503 0.007", "Ge 4.039 -0.011 0.006", "Ge -4.043 -0.011 0.005", "Ge -2.017 3.504 0.006", "Ge -2.030 -3.498 0.005", "Ge 2.026 -3.500 0.006", "Ge 2.012 1.161 -3.316", "Ge 2.029 -1.175 3.304", "Ge -2.019 1.162 -3.315", "Ge -2.031 -1.173 3.304", "Ge -0.003 -2.331 -3.315", "Ge -0.003 2.344 3.305"]}, "notes_on_the_results": {"doubts": ["The two farthest sites differ by 0.031 eV, or 10% of the largest energy near the fault, so the reference is that uncertain."]}, "run_times": ["r²SCAN relaxation of the perfect crystal, in VASP (2 atoms): 169 s on 16 vCPUs (AMD EPYC).", "r²SCAN relaxation of a fault, with single points of it and of the perfect crystal, in VASP (16 atoms): 243 s on 32 vCPUs (AMD EPYC).", "a search of a guest's sites and forms on the learned potential PET-MAD (192 atoms): 75 s on 16 vCPUs (Intel Xeon).", "r²SCAN runs of the wide cell without a guest, in VASP, 2 runs (192 atoms): 540 to 1,916 s each on 32 vCPUs (AMD EPYC, Intel Xeon).", "r²SCAN relaxation and single point of a guest at one site, in VASP, 35 runs (192 atoms): 1,814 to 5,002 s each on 32 vCPUs (AMD EPYC, Intel Xeon).", "HSE06 single points on r²SCAN's structures, in VASP, 3 runs (192 atoms): 2,075 to 2,225 s each on 32 vCPUs (AMD EPYC).", "PBEsol search for the perfect crystal's volume, in VASP (2 atoms): 15 s on 16 vCPUs (AMD EPYC).", "PBEsol single points on r²SCAN's structures, in VASP, 3 runs (192 atoms): 983 to 1,256 s each on 32 vCPUs (AMD EPYC)."]}